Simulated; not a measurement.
{"film": "amorphous In–Zn oxide (In:Zn = 1:3)", "defect": "an oxygen vacancy", "series": "Oxygen vacancies in amorphous In–Zn oxide (In:Zn = 1:3), from site to site", "method": "Plane-wave PAW DFT in our DFT code, at the one k-point (¼, ¼, ¼) and at the film's own fixed lattice. r²SCAN found the structures, with the middle of a smooth cutoff at 330 eV in the searches and then at 540 eV. HSE06, DD-PBE0 and HISS are single points at those structures, at 510 eV. DD-PBE0 has 1/ε∞ = 0.252 of exact exchange, by the film's calculated ε∞, and HISS is a double range-separated hybrid. An even number of electrons was relaxed without spin, and then tested for a lower magnetic state in r²SCAN, but in the hybrids only at saddles with a narrow gap. \"HSE06, relaxed\" is no single point, but has each structure converged again in HSE06. At each charge DFT relaxed starting structures about the site, and for a full shell that stayed there a learned potential proposed more. The lowest form at the site was taken, which needn't be the lowest in the cell. Where hops were searched, it then settled, step by step, into any lower minimum that it reaches with its electrons kept, either over less than 0.2 eV or, if that minimum is no hop away, by a way no higher than its lowest hop. Values are for the settled form unless they say otherwise. A vacancy lies at that O site of the perfect film which is left over when all O are matched to those by the least movement, so it can move while trapped electrons stay on some of the same metals. An ionised one often settles at another site, and its main level then includes that move. Annealing, which wasn't done, would let an ionised one find lower sites and the glass close up further about it, and so raise its levels. A hop moves an O or H by over 1.5 Å to another site, or changes what an H is bonded to. It keeps any trapped electrons at every minimum and saddle on its way, and in r²SCAN has a barrier back of at least 0.15 eV. Its barrier is r²SCAN's highest saddle over the start, with no zero-point energy or correction for images. Where it has several, those within 0.1 eV of that one were tested too, and some lower ones, as where its prefactor is large. Its rate adds the waiting time over any of them that lengthens the wait by a quarter or more in some method. An untested one may still be the slowest. A rate is along that one way, and counts no time in any minimum but the start. A hop's end may fall further. A single hop may be undone, so these aren't the activation energies of diffusion. Climbing-image nudged elastic bands (NEBs) ran towards the likeliest neighbouring minima. A saddle was sought at each hump, and any that converged was relaxed down both sides, until saddles, or NEBs with no hump, joined the two ends, or a few rounds had run. The lowest hops found are given, with each sort of end in turn. Rates are from harmonic transition-state theory with quantum modes and no thermal expansion, times Skodje and Truhlar's tunnelling factor for a parabolic barrier. A prefactor is one saddle's rate divided by exp(−barrier/kT), so it includes the zero-point energy, which the barrier leaves out. Every method's rate has r²SCAN's prefactor, in which any other mode within 15 cm⁻¹ of zero counts as 15. The modes are the whole cell's, at the lower cutoff. Structures and charges are r²SCAN's. In, Ga and Zn count as bonded to O within 2.65, 2.35 and 2.5 Å, and to H within 2.45, 2.2 and 2.25. A bond to O is broken or made if it passes that by 0.15 Å on both sides. Coordinates are in Å from the O, the vacant site, the H or the middle of two H.", "film's_making": "The film is modelled by 7 cubic, periodic and stoichiometric cells of 153 atoms, with no surface and no hydrogen of their own. A learned potential cooled each from a melt, at 30 K/ps from 1,900 to 700 K, at no pressure. Most compositions were cooled more slowly, but those like this one then tend to crystallise. 3 more of this film's cells were dropped for beginning to crystallise. r²SCAN relaxed the cells to zero pressure, though a cube keeps a shear stress of about 1 GPa, and aged them: it put a vacancy (neutral, and +2) or a proton at each O, or a hydride beside each metal atom, relaxed, undid that and relaxed again, and kept any form that was over 0.04 eV lower with no O–O or metal–metal bond. A wider search can still find lower ones. A sputtered or ALD film isn't made so, and its structure may differ.", "known_errors": "At 34 sites r²SCAN's search was repeated with twice the effort and another seed. Of their 50 lowest barriers, 37 stayed within 0.05 eV. The rest moved by a median of 24%, and three several-fold, mostly as the defect began in another form. At the full cutoff and with opposite finite differences, 12 hops' r²SCAN prefactors moved by 0.08 of a decade (root mean square; 20%), but the harmonic approximation itself wasn't tested. Converged again in cells eight times as large, in r²SCAN at the lower cutoff, 61 barriers moved by 0.10 eV (root mean square; 12% of their mean), and most where the defect rearranges the film widely. Nine more had saddles whose filled level lay over r²SCAN's conduction edge or within 0.3 eV of it, and at least four of those ionised. Even with their electrons kept at the defect, the nine fell by 25% on average (17% in HSE06 at those structures), and two by over 75%. At the same structures, 31 r²SCAN barriers differed in VASP by 0.05 eV (root mean square; 6%). Against the RPA at the same structures, 36 barriers of defects with H were on average 12% lower in r²SCAN, and 7 to 8% in HSE06 and DD-PBE0, while HISS's scattered by 12%. For 24 of bare vacancies, the root mean square difference was 5% in HSE06 and DD-PBE0, 10% in r²SCAN and 14% in HISS. ", "lab_check": "We found no measured barrier or rate that is known to be this defect's, so these values are unchecked. Models of films' anneals and transistors' drift that were built on like calculations have missed their tests against measurements.", "cell": {"atoms": "In18 Zn54 O81", "side_Å": 12.35, "film's_density_g/cm³": 6.03}, "site": "cell 1, site 94 (In2Zn), an O that was chosen at random, apart from its cell's others", "charges": [{"charge": "+2", "start": {"vacant_O_site_in_the_perfect_film": {"its_metals_(and_how_many_O_each_has)": "Zn at 1.92 Å (4 O), In at 2.09 Å (6 O), In at 2.15 Å (5 O)", "Bader_charge_e": -1.3, "electron's_potential_energy_over_the_mean_at_O_eV": 0.61}}, "search": "11 relaxations at neighbouring places, 20 NEBs and 21 saddles", "hops": [{"hop": "the vacancy moves", "saddles_on_the_way": 1, "film's_change": {"furthest_move": "O by 2.06 Å", "move_over_0.5_Å": "4 O, 1 In and 1 Zn", "bonds_broken": "3 In–O and 2 Zn–O", "bonds_made": "2 In–O and 2 Zn–O"}, "saddle": {"its_unstable_mode_moves_most": "O", "moving_O's_metals": "Zn at 1.86 Å (4 O), In at 1.99 Å (5 O), In at 2.20 Å (5 O)", "atoms_within_3.5_Å_of_the_moving_O_xyz": "O 0.00 0.00 0.00; Zn 1.85 0.13 -0.10; In -1.78 0.81 -0.37; In -0.35 -2.13 0.38; O 1.69 -1.99 0.13; O -2.26 -1.37 0.71; Zn 0.41 -0.35 2.94; O -2.01 2.00 1.33; O 1.26 2.89 -0.11; In 0.02 2.82 1.64; Zn 1.52 2.24 -1.96; O -0.25 -2.27 2.54; O 1.08 1.53 2.89; O 2.97 0.87 -1.51; Zn 0.53 -0.73 -3.33; O -1.57 2.50 -1.81", "imaginary_wavenumber_cm⁻¹": 115}, "end": {"metals_about_the_emptied_site": "In2Zn2"}, "end_over_the_start_eV": {"r²SCAN": -0.24, "HSE06": -0.33, "DD-PBE0": -0.32, "HISS": -0.34, "HSE06, relaxed": -0.32}, "barrier_eV": {"r²SCAN": 0.31, "HSE06": 0.21, "DD-PBE0": 0.22, "HISS": 0.15, "HSE06, relaxed": 0.22}, "barrier's_range_across_methods": {"eV": 0.16, "percent_of_their_mean": 70}, "zero-point_change_eV": 0.01, "rates": {"100 °C": {"prefactor_THz": 3.2, "log10_of_the_rate_per_second": {"r²SCAN": 8.3, "HSE06": 9.6, "DD-PBE0": 9.5, "HISS": 10.4, "HSE06, relaxed": 9.5}, "range_in_decades": 2.1}, "250 °C": {"prefactor_THz": 3.4, "log10_of_the_rate_per_second": {"r²SCAN": 9.5, "HSE06": 10.5, "DD-PBE0": 10.4, "HISS": 11.0, "HSE06, relaxed": 10.4}, "range_in_decades": 1.5}, "400 °C": {"prefactor_THz": 3.5, "log10_of_the_rate_per_second": {"r²SCAN": 10.2, "HSE06": 10.9, "DD-PBE0": 10.9, "HISS": 11.4, "HSE06, relaxed": 10.9}, "range_in_decades": 1.2}}}, {"hop": "the vacancy moves", "saddles_on_the_way": 1, "film's_change": {"furthest_move": "O by 2.49 Å", "move_over_0.5_Å": "4 O, 2 Zn and 1 In", "bonds_broken": "1 In–O and 3 Zn–O", "bonds_made": "2 In–O"}, "saddle": {"its_unstable_mode_moves_most": "O", "moving_O's_metals": "Zn at 1.82 Å (3 O), Zn at 1.91 Å (4 O), Zn at 2.07 Å (5 O)", "atoms_within_3.5_Å_of_the_moving_O_xyz": "O 0.00 0.00 0.00; Zn 1.68 0.63 -0.35; Zn -0.20 -1.86 0.37; Zn -2.04 0.33 0.07; O -1.99 -1.44 1.08; O 1.91 2.53 -0.50; O -2.20 1.68 1.73; In -0.37 1.94 2.62; Zn 0.15 -0.25 -3.34; O -2.57 2.00 -0.90; O 3.37 -0.36 -0.31; O 0.50 -2.69 2.02; O 0.06 -3.33 -0.90", "imaginary_wavenumber_cm⁻¹": 78}, "end": {"metals_about_the_emptied_site": "Zn4"}, "end_over_the_start_eV": {"r²SCAN": -0.03, "HSE06": -0.04, "DD-PBE0": -0.04, "HISS": -0.01, "HSE06, relaxed": -0.04}, "barrier_eV": {"r²SCAN": 0.49, "HSE06": 0.48, "DD-PBE0": 0.49, "HISS": 0.56, "HSE06, relaxed": 0.48}, "barrier's_range_across_methods": {"eV": 0.08, "percent_of_their_mean": 16}, "zero-point_change_eV": -0.04, "rates": {"100 °C": {"prefactor_THz": 160.0, "log10_of_the_rate_per_second": {"r²SCAN": 7.6, "HSE06": 7.7, "DD-PBE0": 7.6, "HISS": 6.6, "HSE06, relaxed": 7.7}, "range_in_decades": 1.1}, "250 °C": {"prefactor_THz": 150.0, "log10_of_the_rate_per_second": {"r²SCAN": 9.4, "HSE06": 9.5, "DD-PBE0": 9.4, "HISS": 8.7, "HSE06, relaxed": 9.5}, "range_in_decades": 0.8}, "400 °C": {"prefactor_THz": 140.0, "log10_of_the_rate_per_second": {"r²SCAN": 10.5, "HSE06": 10.5, "DD-PBE0": 10.5, "HISS": 9.9, "HSE06, relaxed": 10.5}, "range_in_decades": 0.6}}}, {"hop": "the vacancy moves", "saddles_on_the_way": 2, "film's_change": {"furthest_move": "O by 2.25 Å", "move_over_0.5_Å": "1 O, 1 In and 1 Zn", "bonds_broken": "1 In–O and 1 Zn–O", "bonds_made": "1 In–O and 1 Zn–O"}, "saddle": {"its_unstable_mode_moves_most": "O", "moving_O's_metals": "In at 2.04 Å (5 O), In at 2.05 Å (5 O)", "atoms_within_3.5_Å_of_the_moving_O_xyz": "O 0.00 0.00 0.00; In -0.15 2.00 0.35; In 0.94 -1.33 1.23; Zn -0.08 -1.84 -1.81; Zn -2.17 -1.30 0.72; O -1.89 -1.45 -1.20; O -2.17 1.69 -0.42; O 0.91 -2.68 -0.39; O 1.58 1.86 1.64; Zn -2.31 0.32 -1.92; Zn 1.86 0.45 -2.44; O 2.95 -0.67 0.95; O -1.05 -2.67 1.44; O 0.70 -0.77 -3.21", "imaginary_wavenumber_cm⁻¹": 147}, "end": {"metals_about_the_emptied_site": "In3Zn"}, "end_over_the_start_eV": {"r²SCAN": -0.03, "HSE06": 0.02, "DD-PBE0": 0.02, "HISS": 0.16}, "barrier_eV": {"r²SCAN": 0.53, "HSE06": 0.56, "DD-PBE0": 0.56, "HISS": 0.69, "HSE06, relaxed": 0.56}, "barrier's_range_across_methods": {"eV": 0.16, "percent_of_their_mean": 28}, "zero-point_change_eV": -0.05, "rates": {"100 °C": {"prefactor_THz": 38.0, "log10_of_the_rate_per_second": {"r²SCAN": 6.4, "HSE06": 6.1, "DD-PBE0": 6.0, "HISS": 4.2, "HSE06, relaxed": 6.0}, "range_in_decades": 2.2}, "250 °C": {"prefactor_THz": 32.0, "log10_of_the_rate_per_second": {"r²SCAN": 8.4, "HSE06": 8.2, "DD-PBE0": 8.1, "HISS": 6.8, "HSE06, relaxed": 8.1}, "range_in_decades": 1.6}, "400 °C": {"prefactor_THz": 30.0, "log10_of_the_rate_per_second": {"r²SCAN": 9.5, "HSE06": 9.3, "DD-PBE0": 9.3, "HISS": 8.3, "HSE06, relaxed": 9.3}, "range_in_decades": 1.2}}, "notes": ["At the end, relaxing in HSE06 led to another structure, with a move of 1.1 Å, so that has no value."]}]}, {"charge": "0", "start": {"vacant_O_site_in_the_perfect_film": {"its_metals_(and_how_many_O_each_has)": "Zn at 1.92 Å (4 O), In at 2.09 Å (6 O), In at 2.15 Å (5 O)", "Bader_charge_e": -1.3, "electron's_potential_energy_over_the_mean_at_O_eV": 0.61}, "trapped_electrons": {"of_the_highest_filled_level": "Zn with 3 O has 16% (and gains 0.40 e), In with 5 O has 15% (and gains 0.53 e)", "closest_of_those_metals": "Zn–In at 3.07 Å, against 3.59 in the perfect film"}}, "search": "12 relaxations at neighbouring places, 11 NEBs and 11 saddles", "ionising": "It can give electrons to the conduction band. In r²SCAN the lowest such way found has its top 0.03 eV over the start. That is only an upper bound, and has no rate, since the band lies well over its true edge at this k-point.", "hops": "None with a converged saddle and its electrons trapped all the way was found within about 3.5 eV, which doesn't show that there is none."}], "note_on_the_runs": "A run of rough relaxations has up to four, with the time of all and the steps of the longest.", "run_times": ["rough r²SCAN relaxations of a search, in our DFT code, 6 runs (152 atoms): 169 to 257 s each on 8 vCPUs (AMD EPYC, Intel Xeon).", "rough r²SCAN bands, with their saddles and descents, in our DFT code, 31 runs (152 atoms): 121 to 875 s each on 8 vCPUs (AMD EPYC).", "r²SCAN saddle search and single point, in our DFT code, 4 runs (152 atoms): 202 to 358 s each on 8 vCPUs (AMD EPYC).", "single points in HSE06, DD-PBE0, HISS, with the search for lower states, in our DFT code, 6 runs (152 atoms): 32 to 40 s each on one H200.", "HSE06 saddle search and single point, in our DFT code, 3 runs (152 atoms): 22 to 27 s each on one H200.", "r²SCAN relaxation and single point, in our DFT code, 3 runs (152 atoms): 188 to 244 s each on 8 vCPUs (AMD EPYC).", "HSE06 relaxation and single point, in our DFT code, 3 runs (152 atoms): 17 to 20 s each on one H200.", "the whole cell's rough r²SCAN force constants, by finite differences, in our DFT code, 4 runs (152 atoms): 143 to 161 s each on one H200."]}